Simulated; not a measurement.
{"property": "binding of a point defect to a dislocation", "host": "Cu", "host_structure": "fcc", "dislocation": "1/2⟨110⟩ 60° dislocation", "burgers_vector": "1/2⟨110⟩, 2.52 Å long", "line": "⟨110⟩", "glide_plane": "{111}", "defect": "Ni in place of Cu", "series": ["Substitutes for Cu, and its vacancy, at the 1/2⟨110⟩ 60° dislocation in Cu, by defect", "Ni in place of Cu at the dislocations of Cu, by dislocation", "Substitutional Ni at the 1/2⟨110⟩ 60° dislocation in fcc elements, by host"], "definition": "The defect's energy in the perfect crystal less that at its best place found at the core, each over the same cell without it, so that a positive value means attraction. The defect is defined by the atoms added and removed, and may take any shape.", "cell": "A periodic cell of 630 atoms, 7.6 Å long along the line, has two straight dislocations of opposite sign. Each lies 22 Å from the nearest other, and the cell was strained to cancel its mean normal stresses across the line, which leaves shear stresses of up to 0.9 GPa. Like dislocations repeat every 38 Å on a glide plane, which makes a split or spread core narrower than a lone one. One dislocation takes the defect.", "method": "Plane-wave PAW DFT in our DFT code, at 0 K, with no vibrations or spin–orbit coupling. Every run has a cutoff of 330 eV (the middle of its fade, and below the program's default for many elements), with our DFT code's larger frozen core for Cu, and Gaussian smearing of 0.25 eV. PBEsol relaxed the structures, at its own lattice. The values in r²SCAN and RPBE are single points on those, scaled to each one's own volume. Each supercell's energy follows our DFT code's search for lower electronic states, magnetic ones included. The reference is a perfect supercell of 243 atoms with the same length along the line. Forces are under 0.02 eV/Å, with the atoms over 10 Å across the line from the defect held, on a 1×1×2 k-mesh that is shifted by a quarter step. Half-shifted meshes of 2×3×8 and 3×3×8 in the two cells, run from the same moments with no new search, change PBEsol's binding by +0.03 eV, which is added to each method's value. They also decide between places within 0.08 eV.", "search": "At the core the learned potential PET-OMat made 42 relaxations, from unlike sites and from random leaps. DFT relaxed 5 structures: the lowest of those and some sites picked for their strain or bonding. The perfect crystal was searched likewise, with 1 in DFT.", "known_errors": "This kind of calculation narrowly missed its check against measurements. r²SCAN gave 9 of 13 bindings within a factor of 1.5 (median error 18%), while H in Al, N in Fe, O in Ta and Ag in Al were 36 to 70% too weak. Differences between like cases had 13 of 16 signs right, but a median error of 53%, where 50% was allowed. That covers only the hosts Al, Fe, Ni, Cu, Ag, Ta and W. In a test with embedded-atom potentials, this cell bound a vacancy 15% more strongly in Al and 26% more strongly in Cu than a cell over twice as wide. In 5 DFT repeats, a line at least half as long again changed the binding by 0.015 eV (3%) on average. In 11 random cases, a search twice as wide and from another seed changed none by over 0.03 eV (3%). On nine bindings in Al, Cu, Mo and W, eight of them in smaller cells, r²SCAN in VASP differed by 0.012 eV (2%) on average, and by at most 0.035 eV (9%). On 27 in Al, Nb and Ta it differed by 0.029 eV (4%) on average, and most for Fe, whose moments differed too: by 0.12 eV (14%) in Ta, and by 0.23 eV in Nb, where our DFT code found no binding. In 58 tests of r²SCAN, PBEsol and RPBE on small cells, these settings gave forces within 0.5% of those at 600 eV with the default cores.", "binding_energy_eV": {"PBEsol": 0.04, "r²SCAN": 0.04, "RPBE": 0.04}, "agreement": "All find attraction. They span 0.00 eV, or 0% of their mean size.", "by_place": {"about": "PBEsol's binding at each unlike place that it relaxed, on the relaxations' mesh, plus the finer meshes' change of the best place's binding. So the other rows can be 0.1 eV off.", "columns": ["x from the core's middle (Å)", "y", "the clean site's volume (% over the crystal's)", "nearest atoms", "binding (eV)"], "rows": [[-2.7, -2.9, -2.7, "12 Cu at 2.43–2.54 Å", 0.04], [3.6, -2.9, -1.5, "12 Cu at 2.42–2.57 Å", 0.01], [-3.3, -0.9, -2.9, "11 Cu at 2.39–2.53 Å", 0.0], [15.7, -0.4, -0.2, "12 Cu at 2.49–2.52 Å", -0.01, "between the dislocations"], [-3.2, 1.3, 5.9, "13 Cu at 2.43–2.96 Å", -0.09]]}, "structures_in_PBEsol": {"about": "Of the main states. Atoms are given in Å from the guest, with z along the line, and at the core y normal to {111}. The crystal's nearest neighbours are 2.52 Å apart. A Löwdin charge depends on its basis, and suits only a comparison of the two places.", "clean_core": {"atoms_unlike_the_crystal's_by_common_neighbour_analysis_in_2.52_ang_of_line": {"hcp": 6, "other": 5}}, "at_the_core": {"ang_from_the_core's_middle": 4.0, "side": "the extra half-plane's (compressed)", "clean_site's_Voronoi_volume_percent_over_the_crystal's": -2.7, "nearest_atoms": "12 Cu at 2.43–2.54 Å", "ang_off_its_site": 0.0, "host_atoms_that_moved_over_0.3_bonds": 0, "Lowdin_charge_e": 0.0, "moment_added_to_the_cell_muB": 0.0, "atoms": ["Ni 0.00 0.00 0.00", "Cu 2.09 0.02 1.23", "Cu -2.10 0.04 -1.24", "Cu -2.10 0.04 1.27", "Cu 2.09 0.02 -1.27", "Cu -0.64 2.07 -1.19", "Cu 0.67 -2.06 1.21", "Cu -1.45 -2.04 -0.03", "Cu 0.00 0.00 2.51", "Cu 0.00 0.00 -2.51", "Cu 1.40 2.09 0.05", "Cu 0.67 -2.06 -1.30", "Cu -0.64 2.07 1.32", "Cu -2.69 2.15 0.07", "Cu 2.79 -2.06 -0.07", "Cu -1.45 -2.05 2.49", "Cu 1.41 2.10 -2.47", "Cu -1.45 -2.05 -2.55", "Cu 1.41 2.10 2.57"]}, "in_the_perfect_crystal": {"nearest_atoms": "12 Cu at 2.51 Å", "ang_off_its_site": 0.0, "host_atoms_that_moved_over_0.3_bonds": 0, "Lowdin_charge_e": 0.01, "moment_added_to_the_cell_muB": 0.0, "atoms": ["Ni 0.00 0.00 0.00", "Cu -2.17 0.00 -1.25", "Cu -0.72 2.05 -1.25", "Cu 0.72 -2.05 1.25", "Cu -1.45 -2.05 0.00", "Cu 2.17 0.00 1.25", "Cu -2.17 0.00 1.25", "Cu 0.72 -2.05 -1.25", "Cu -0.72 2.05 1.26", "Cu 2.17 0.00 -1.25", "Cu 1.45 2.05 0.00", "Cu 0.00 0.00 -2.51", "Cu 0.00 0.00 2.51", "Cu -2.91 2.06 0.00", "Cu 2.91 -2.06 0.00", "Cu -1.45 -2.06 2.52", "Cu -1.45 -2.06 -2.52", "Cu 1.46 2.06 -2.52", "Cu 1.46 2.06 2.52"]}}, "run_times": ["PBEsol relaxation of the host alone in the dipole's cell, with a search for lower electronic states, in our DFT code (630 atoms): 127 s on one H100.", "a search of a defect's sites and shapes, with the learned potential PET-OMat, 2 runs (243 to 630 atoms): 48 to 69 s each on 16 vCPUs (Intel Xeon).", "PBEsol relaxation of the defect in the dipole's cell, with a search for lower electronic states, in our DFT code, 5 runs (630 atoms): 138 to 144 s each on one H100.", "PBEsol single point of the host alone in the dipole's cell, on a finer mesh, in our DFT code (630 atoms): 132 s on one H100.", "PBEsol single point of the defect in the dipole's cell, on a finer mesh, in our DFT code, 3 runs (630 atoms): 287 to 317 s each on one H100.", "r²SCAN single point of the defect in the dipole's cell, with a search for lower electronic states, in our DFT code (630 atoms): 223 s on one H100.", "r²SCAN single point of the host alone in the dipole's cell, with a search for lower electronic states, in our DFT code (630 atoms): 168 s on one H200.", "RPBE single point of the defect in the dipole's cell, with a search for lower electronic states, in our DFT code (630 atoms): 136 s on one H100.", "RPBE single point of the host alone in the dipole's cell, with a search for lower electronic states, in our DFT code (630 atoms): 108 s on one H200.", "PBEsol relaxation of the host alone in the perfect supercell, with a search for lower electronic states, in our DFT code (243 atoms): 452 s on 16 vCPUs (AMD EPYC).", "PBEsol relaxation of the defect in the perfect supercell, with a search for lower electronic states, in our DFT code (243 atoms): 24 s on one H100.", "PBEsol single point of the host alone in the perfect supercell, on a finer mesh, in our DFT code (243 atoms): 25 s on one H100.", "PBEsol single point of the defect in the perfect supercell, on a finer mesh, in our DFT code (243 atoms): 25 s on one H100.", "r²SCAN single point of the defect in the perfect supercell, with a search for lower electronic states, in our DFT code (243 atoms): 32 s on one H100.", "r²SCAN single point of the host alone in the perfect supercell, with a search for lower electronic states, in our DFT code (243 atoms): 711 s on 16 vCPUs (AMD EPYC).", "RPBE single point of the defect in the perfect supercell, with a search for lower electronic states, in our DFT code (243 atoms): 21 s on one H100.", "RPBE single point of the host alone in the perfect supercell, with a search for lower electronic states, in our DFT code (243 atoms): 420 s on 16 vCPUs (AMD EPYC)."]}